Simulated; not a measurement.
{"title": "In dissolved in TaB₂", "series": ["Guests in TaB₂, between the sites", "Guests in TaB₂, on the B site", "Guests in TaB₂, on the Ta site", "In in conducting borides, oxides and phosphides, between the sites", "In in conducting borides, oxides and phosphides, on a metal's site", "In in conducting borides, oxides and phosphides, on a non-metal's site"], "method": "Plane-wave PAW DFT in our DFT code, in a neutral periodic cell of the ideal crystal, of fixed size, at 0 K, with no zero-point energy or spin–orbit coupling. The learned potential PET-OMat-S 1.0 proposed starting structures, and gives none of the values. r²SCAN relaxed them with quicker settings: a 2×2×2 k-mesh, a smearing of 0.2 eV, coarser grids, larger cores for a host's late metals, and plane waves that fade out around 390 eV. r²SCAN's energies are single points at those structures, on a 6×6×5 mesh (interpolated from a coarser one) with that cutoff at 390 eV and a search for lower electronic and magnetic states, and are extrapolated from a smearing of 0.1 eV to none. PBEsol, RPBE and optB86b-vdW gave single points on the coarse mesh, with spin only where r²SCAN has moments and with those structures stretched to each one's own lattice, and take r²SCAN's correction for the mesh. Tantalum has 13 valence electrons.", "definitions": "A solution energy is that of putting one guest atom in the crystal, and is positive where that costs energy. The guest comes from body-centred tetragonal In. A removed host atom joins its own pure element (body-centred cubic Ta; α-rhombohedral B), so energies for different sites aren't for one equilibrium. A relaxation volume is by how much the defect would swell the crystal at a fixed shape (which the bulk modulus also assumes), from the cell's pressure. The strain energy is roughly what that swelling would take off the solution energy, and hasn't been taken off.", "known_errors": "These solution energies haven't been checked against measurements. In tests, a final mesh 1.6 times as dense moved 9 solution energies by 0.03 eV on average (0.9% of their size, and 0.06 eV at most). Cells of twice the size moved 15 solution energies by 0.05 eV on average (1.4% of their size, and 0.19 eV at most). VASP in our DFT code's place moved 9 solution energies by 0.01 eV on average (0.3% of their size, and 0.03 eV at most).", "host": {"name": "TaB₂", "structure": "AlB₂ type", "space_group": "P6/mmm (191)", "r²SCAN lattice constants, Å": [3.09, 3.09, 3.304], "r²SCAN bulk modulus, GPa": 315, "supercell": "192 sites, at least 12.36 Å from their images", "formation energy, eV per atom": {"r²SCAN": -0.68, "PBEsol": -0.71, "RPBE": -0.63, "optB86b-vdW": -0.66}, "r²SCAN mean Bader charges, e": {"Ta": 1.53, "B": -0.76}}, "sites": {"on the Ta site": {"solution energy, eV": {"against pure Ta": {"r²SCAN": 5.45, "PBEsol": 5.54, "RPBE": 5.4, "optB86b-vdW": 5.41}}, "agreement": "r²SCAN, PBEsol, RPBE and optB86b-vdW put it from 5.40 to 5.54 eV, a spread of 3% of r²SCAN's value.", "in r²SCAN": {"guest's nearest atoms' distances, Å": {"B": [2.47, 2.47, 2.47, 2.47, 2.48, 2.48, 2.48, 2.48, 2.48, 2.48, 2.48, 2.48], "Ta": [3.09, 3.09, 3.09, 3.1, 3.1, 3.1]}, "guest's Bader charge, e": 1.37, "guest's Bader volume, Å³": 11.0, "guest's moment, μB": 0.0, "relaxation volume, Å³": 4.6, "those distances in the perfect crystal, Å": {"B": [2.43, 2.43, 2.43, 2.43, 2.43, 2.43, 2.43, 2.43, 2.43, 2.43, 2.43, 2.43], "Ta": [3.09, 3.09, 3.09, 3.09, 3.09, 3.09]}, "guest's distance from the site, Å": 0.0, "largest move of a host atom, Å": 0.08, "strain energy of the fixed cell, eV": 0.01, "atoms around the guest (x y z from it, Å)": "B 0.00 -1.79 -1.71; B 0.00 1.79 1.71; B 0.00 1.79 -1.71; B 0.00 -1.79 1.71; B -1.55 0.90 -1.71; B -1.55 -0.90 -1.71; B -1.55 0.90 1.71; B 1.55 0.90 1.71; B -1.55 -0.90 1.71; B 1.55 -0.90 -1.71; B 1.55 -0.90 1.71; B 1.55 0.90 -1.71; Ta -3.09 0.00 0.00; Ta 3.09 0.00 0.00; Ta -1.55 -2.68 0.00; Ta -1.55 2.68 0.00; Ta 1.55 -2.68 0.00; Ta 1.55 2.68 0.00; Ta 0.00 0.00 3.38; Ta 0.00 0.00 -3.38"}}, "on the B site": {"solution energy, eV": {"against pure B": {"r²SCAN": 8.16, "PBEsol": 8.12, "RPBE": 8.13, "optB86b-vdW": 8.02}}, "agreement": "r²SCAN, PBEsol, RPBE and optB86b-vdW put it from 8.02 to 8.16 eV, a spread of 2% of r²SCAN's value.", "in r²SCAN": {"guest's nearest atoms' distances, Å": {"B": [2.08, 2.08, 2.08], "Ta": [2.64, 2.64, 2.64, 2.64, 2.64, 2.64]}, "guest's Bader charge, e": -0.39, "guest's Bader volume, Å³": 14.5, "guest's moment, μB": 0.0, "relaxation volume, Å³": 19.8, "those distances in the perfect crystal, Å": {"B": [1.78, 1.78, 1.78]}, "guest's distance from the site, Å": 0.0, "largest move of a host atom, Å": 0.3, "strain energy of the fixed cell, eV": 0.22, "atoms around the guest (x y z from it, Å)": "B -1.80 1.03 0.00; B 1.80 1.03 0.00; B 0.00 -2.08 0.00; Ta -1.66 -0.97 -1.81; Ta -1.66 -0.97 1.81; Ta 1.66 -0.97 -1.81; Ta 1.66 -0.97 1.81; Ta 0.00 1.92 1.82; Ta 0.00 1.92 -1.82; B -1.57 2.71 0.00; B 1.57 2.71 0.00; B -1.57 -2.72 0.00; B 1.57 -2.72 0.00; B -3.14 -0.01 0.00; B 3.14 -0.01 0.00; B 0.00 0.00 -3.30; B 0.00 0.00 3.30"}}, "added, as an interstitial": {"solution energy, eV": {"r²SCAN": 12.61, "PBEsol": 12.62, "RPBE": 12.27, "optB86b-vdW": 12.29}, "agreement": "r²SCAN, PBEsol, RPBE and optB86b-vdW put it from 12.27 to 12.62 eV, a spread of 3% of r²SCAN's value.", "in r²SCAN": {"form": "The guest is on a site of B, 0.16 Å from its centre. Empty or shared site: B (2.9 Å from the guest). An atom of B (3.1 Å from the guest) lies off the sites, 1.54 Å from an atom of B. An atom of B (3.1 Å from the guest) lies off the sites, 1.54 Å from an atom of B.", "guest's nearest atoms' distances, Å": {"B": [2.1, 2.11, 2.13], "Ta": [2.65, 2.65, 2.66, 2.66, 2.7, 2.7]}, "guest's moment, μB": 0.0, "relaxation volume, Å³": 31.2, "atoms around the guest (x y z from it, Å)": "B 0.16 -2.09 0.00; B -1.87 0.97 0.00; B 1.90 0.96 0.00; Ta 0.18 1.89 1.84; Ta 0.18 1.89 -1.85; Ta -1.44 -1.03 1.98; Ta -1.44 -1.03 -1.99; Ta 1.78 -0.99 1.77; Ta 1.78 -0.99 -1.77; B -1.47 2.62 0.00; B -1.43 -2.68 0.00; B -2.98 -0.03 0.77; B -2.98 -0.03 -0.77; B 1.70 2.66 0.00; B 1.72 -2.75 0.00; B 3.28 -0.05 0.00; B 0.18 -0.04 3.35; B 0.18 -0.04 -3.35; B -2.93 -1.66 0.00", "strain energy of the fixed cell, eV": 0.55}}}, "notes_on_the_results": {"doubts": ["In r²SCAN this ideal crystal would gain by forming vacancies at any chemical potentials, so a real one probably differs from it, and nothing is given for an equilibrium."]}, "run_times": ["r²SCAN relaxation of the perfect supercell, in our DFT code (192 atoms): 106 s on 16 vCPUs (AMD EPYC).", "r²SCAN single points at the full cutoff, on the fine mesh with a search for lower electronic states, and on the coarse mesh, in our DFT code (192 atoms): 793 s on 16 vCPUs (AMD EPYC).", "single points in PBEsol, RPBE, optB86b-vdW, in our DFT code (192 atoms): 202 s on 8 vCPUs (AMD EPYC).", "relaxations of a reference crystal or molecule in each functional, in our DFT code, 8 runs (1 to 36 atoms): 5 to 49 s each on 8 vCPUs (AMD EPYC).", "a search for single sites' forms with the learned potential PET-OMat-S 1.0, which only proposes structures, 2 runs (192 atoms): 117 to 136 s each on 4 vCPUs (AMD EPYC).", "r²SCAN relaxations of one site, in our DFT code, 2 runs (192 atoms): 121 to 185 s each on 8 vCPUs (AMD EPYC 9755).", "r²SCAN single points at the full cutoff, on the fine mesh with a search for lower electronic states, and on the coarse mesh, in our DFT code, 10 runs (192 to 193 atoms): 32 to 40 s each on one H100.", "single points in PBEsol, RPBE, optB86b-vdW, in our DFT code, 3 runs (192 to 193 atoms): 10 to 47 s each on one H100.", "a search for forms and paths with the learned potential PET-OMat-S 1.0, which only proposes structures, 2 runs (193 atoms): 8,338 to 8,986 s each on 8 vCPUs (AMD EPYC).", "a stretch of the search for the lowest path, which is many r²SCAN relaxations and elastic bands, in our DFT code (193 atoms): 1,428 s on one H100."]}